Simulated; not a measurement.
{"property": "energy of slip along a plane", "host": "NbSi2", "host_structure": "C40", "slip": "slip by [0 0 0 1] on (0 1 -1 0)", "series": ["The slip by [0 0 0 1] on (0 1 -1 0) in C40 crystals", "Slip in C40 NbSi2"], "definition": "It's the generalised stacking-fault energy: the excess over the perfect crystal, for each unit of area, as the crystal above a plane slips on that below. Its highest value is the unstable fault energy, and isn't a dislocation's Peierls barrier. On the straight path the atoms and the cell relax only along the normal. Its second half mirrors its first. On the free path they also relax sideways, at right angles to the vector. No atom relaxes along the vector, and the plane keeps its smallest cell, so a lower route may exist. This slip was chosen for its wide gap and short vector, and needn't be one that the crystal uses. Where the plane has unlike gaps between its layers of atoms, the curve is for one of them, which the structure shows.", "method": "r²SCAN, with plane waves and PAW, in a leaning periodic cell of 45 atoms with no vacuum, and one slip plane in its 21 Å. The learned potential PET-MAD mapped 187 shifts, up to 2.3 Å to either side of the straight path, in each of 2 gaps between atomic planes, and chose the gap. Its lowest route gave the free path's starts. The plane waves faded out smoothly about a cutoff of 330 eV, with Gaussian smearing of 0.2 eV, and energies are taken to zero width. It was relaxed on 7×5×2 k-points, and its energy is on 12×9×2. The DFT code's search for lower electronic states ran on each final structure, on the coarser mesh, and included magnetic ones. PBEsol, RPBE and LDA repeated the highest points as single points on r²SCAN's structures, at 300, 300 and 300 eV. The structures were scaled by 0.996 for PBEsol, 1.009 for RPBE and 0.991 for LDA, which brings the pure host to that functional's own volume. There is no spin–orbit coupling, and no vibration or temperature. Neighbours are listed out to 3.12 Å, or to 1.22 times the nearest one's distance if that is more.", "known_errors": "The energy of slip hasn't been checked against measurements. Cells half as long again moved six curves' tops by 0.3% on average. A search on a wider grid, with about four times the points, found no lower unbroken path for any of 20 curves drawn at random.", "geometry_r2SCAN": {"vector_in_the_printed_cells_ang": [0.0, 6.583, 0.0], "its_length_ang": 6.583, "gap_between_the_atomic_planes_ang": 0.658}, "straight_path": {"highest_energy_mJ_per_m2": {"r2SCAN": 3050, "PBEsol": 3243, "RPBE": 2839, "LDA": 3263}, "agreement": "The methods agree on the sign. They span 424, or 14% of their mean size.", "its_share_of_the_vector": 0.25, "steepest_slope_r2SCAN_GPa": 35.88, "curve_r2SCAN": {"share_of_the_vector": [0.062, 0.125, 0.188, 0.25, 0.312, 0.375, 0.438, 0.5], "energy_mJ_per_m2": [696, 2104, 2910, 3050, 2949, 2736, 2532, 2448], "restoring_stress_GPa": [31.63, 30.29, 8.98, -0.26, -4.08, -5.46, -3.81, 0.0], "expansion_along_the_normal_ang": [0.03, 0.24, 0.67, 0.92, 0.96, 0.9, 0.84, 0.81], "shortest_distance_across_the_plane_ang": ["Si–Si 2.31", "Si–Si 2.29", "Si–Si 2.37", "Si–Si 2.38", "Si–Si 2.37", "Si–Si 2.37", "Nb–Si 2.41", "Nb–Si 2.49"]}, "at_the_highest_point_r2SCAN": {"on_the_coarser_mesh_mJ_per_m2": 3063, "nearest_inequivalent_atoms": [{"element": "Si", "height_ang": -1.54, "neighbours_ang": "1 Si at 2.382, 1 Si at 2.529, 2 Nb at 2.587, 1 Nb at 2.709, 1 Si at 2.773, 1 Nb at 2.809", "bader_charge_e": -0.46}, {"element": "Si", "height_ang": -1.54, "neighbours_ang": "1 Si at 2.530, 2 Nb at 2.586, 1 Nb at 2.712, 1 Si at 2.758, 1 Nb at 2.813", "bader_charge_e": -0.48}, {"element": "Nb", "height_ang": -1.0, "neighbours_ang": "1 Si at 2.420, 2 Si at 2.586, 2 Si at 2.627, 1 Si at 2.715", "bader_charge_e": 0.83}, {"element": "Si", "height_ang": 0.78, "neighbours_ang": "1 Si at 2.382, 1 Si at 2.538, 1 Nb at 2.626, 1 Nb at 2.741, 1 Si at 2.804, 1 Nb at 2.841", "bader_charge_e": -0.33}, {"element": "Si", "height_ang": 1.0, "neighbours_ang": "1 Nb at 2.420, 1 Si at 2.498, 1 Nb at 2.506, 1 Si at 2.602, 1 Nb at 2.639, 1 Nb at 2.743", "bader_charge_e": -0.53}, {"element": "Si", "height_ang": 1.35, "neighbours_ang": "1 Si at 2.498, 1 Si at 2.538, 2 Nb at 2.645, 2 Si at 2.857, 1 Nb at 2.913", "bader_charge_e": -0.36}], "cell_ang": [[4.794, 0.0, 0.0], [0.0, 6.583, 0.0], [-2.397, 1.646, 21.679]], "atoms_ang": ["Si 3.653 1.097 0.570", "Si 1.140 5.486 0.572", "Si 0.000 3.292 1.233", "Nb 1.198 1.097 1.984", "Nb 3.595 5.486 1.983", "Si 2.397 3.292 2.730", "Si 3.537 1.097 3.419", "Si 1.257 5.486 3.411", "Nb 0.000 3.292 4.054", "Si 1.257 1.097 4.722", "Si 3.537 5.486 4.738", "Si 2.397 3.292 5.321", "Nb 3.595 1.097 6.127", "Nb 1.198 5.486 6.121", "Si 0.000 3.292 6.961", "Si 1.140 1.097 7.493", "Si 3.653 5.486 7.494", "Nb 2.397 3.292 8.036", "Si 3.653 2.743 10.030", "Si 1.140 7.132 9.811", "Si 0.000 4.937 10.384", "Nb 1.198 2.743 11.253", "Nb -1.198 7.132 11.240", "Si 2.397 4.937 11.938", "Si -1.257 2.743 12.630", "Si 1.257 7.132 12.612", "Nb 0.000 4.937 13.297", "Si 1.257 2.743 13.939", "Si -1.257 7.132 13.931", "Si 2.397 4.937 14.578", "Nb -1.198 2.743 15.372", "Nb 1.198 7.132 15.364", "Si 0.000 4.937 16.117", "Si 1.140 2.743 16.778", "Si -1.140 7.132 16.777", "Nb 2.397 4.937 17.439", "Si -1.140 2.743 18.097", "Si 1.140 7.132 18.096", "Si 0.000 4.937 18.755", "Nb 1.198 2.743 19.515", "Nb -1.198 7.132 19.515", "Si 2.397 4.937 20.270", "Si -1.257 2.743 20.931", "Si 1.257 7.132 20.931", "Nb 0.000 4.937 21.590"]}}, "free_path": "It leapt 1.8 Å sideways between two points, past a ridge that wasn't calculated, so it gives no barrier.", "perfect_crystal_r2SCAN": {"space_group": "P6_222 (180)", "unstrained_cell_to_which_the_indices_refer": {"a_ang": 4.794, "b_ang": 4.794, "c_ang": 6.583, "alpha": 90.0, "beta": 90.0, "gamma": 120.0}, "bulk_modulus_at_fixed_shape_and_sites_GPa": 185, "atoms": [{"element": "Si", "neighbours_ang": "2 Si at 2.559, 2 Nb at 2.613, 1 Si at 2.634, 2 Nb at 2.735, 1 Nb at 2.835, 2 Si at 2.837", "bader_charge_e": -0.45}, {"element": "Nb", "neighbours_ang": "4 Si at 2.613, 4 Si at 2.735, 2 Si at 2.835", "bader_charge_e": 0.9}]}, "run_times": ["r²SCAN relaxation of the perfect crystal, in the DFT code (9 atoms): 48 s on 8 vCPUs (AMD EPYC).", "a search of paths of slip on the learned potential PET-MAD (27 atoms): 194 s on 16 vCPUs (AMD EPYC).", "r²SCAN single points of the perfect crystal, in the DFT code (45 atoms): 195 s on 8 vCPUs (AMD EPYC).", "r²SCAN relaxations and single points along a slip, in the DFT code, 24 runs (45 atoms): 158 to 631 s each on 16 vCPUs (AMD EPYC).", "PBEsol search for the perfect crystal's volume, in the DFT code (9 atoms): 17 s on 8 vCPUs (AMD EPYC).", "PBEsol single points on r²SCAN's structures, in the DFT code (45 atoms): 212 s on 16 vCPUs (AMD EPYC).", "RPBE search for the perfect crystal's volume, in the DFT code (9 atoms): 14 s on 8 vCPUs (AMD EPYC).", "RPBE single points on r²SCAN's structures, in the DFT code (45 atoms): 295 s on 16 vCPUs (AMD EPYC).", "LDA search for the perfect crystal's volume, in the DFT code (9 atoms): 15 s on 8 vCPUs (AMD EPYC).", "LDA single points on r²SCAN's structures, in the DFT code (45 atoms): 194 s on 16 vCPUs (AMD EPYC)."]}